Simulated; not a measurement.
{"material": "I-42m Cu₂CdSnTe₄(001) on P6₃/mmc BN(0001)", "family": "junctions of semiconductors and insulators", "design": {"substrate": "BN", "film": "Cu2CdSnTe4", "fit": 1}, "method": "One abrupt interface between two stoichiometric slabs in vacuum, at 0 K, with the film strained to the substrate. Indices are on the axes of each space group's standard setting. Each crystal was relaxed beforehand in r²SCAN+rVV10 in VASP. The learned potential PET-MAD ranked its faces and endings, and with D3 chose the arrangement, and but for magnetic metals and some other magnets set the film's thinning and inner displacements and each slab's far face, which DFT holds as they are. r²SCAN+rVV10 in our DFT code (PAW, 480 eV, dipole correction) relaxed up to 6 Å on each side of the interface, and the same atoms of each slab alone, for up to three pairs of endings. The values are those of the pair with the highest work of separation less the cost of its two cuts, which is the potential's less what the bare slabs gain in DFT. Band edges are those of the unstrained bulk crystals in HSE06, plus any spin–orbit shift from r²SCAN in VASP, lined up by the atoms' potentials in each slab's middle, and followed to the interface along any field there.", "check_against_measurements": {"summary": "The valence offsets were compared with published measurements on 103 pairs, whatever face was measured, and the conduction offsets on 40, many of them derived from measured gaps. They were 0.91 and 0.93 eV off (root mean square). Half of the valence offsets were within 0.38 eV, but 19 missed by over 1 eV, and the worst by 3.9 eV. Sorted afterwards, those with a face that is said to be made neutral by a partly filled plane, or with a warning of a field, did no better than predicting no change, and those with a gap of over 6 eV were about 1.2 eV off. The work and the dipole are unchecked. About a fifth of the library was added after this comparison: most of its magnets, ordered alloys and semimetals, every crystal of over 24 atoms, and those with Pr, Nd or a noble gas.", "properties": {"valence offset": {"bar": "missed, with a mean error in a change of 0.92 eV, against a bar of 0.35 and 1.76 for predicting no change", "least_change_taken_as_resolved": "0.95 eV"}, "conduction offset": {"bar": "missed, with a mean error in a change of 0.70 eV, against a bar of 0.35 and 1.42 for predicting no change", "least_change_taken_as_resolved": "0.95 eV"}}}, "warnings": ["Spin–orbit coupling may close or invert Cu₂CdSnTe₄'s gap, which these edges don't allow for, so they may be out by a few tenths of an eV.", "Nothing tests how far the two crystals would react in time, or whether this interface could be grown. Other faces, endings or oxygen contents can give very different values."], "caution": "Some of these results are doubtful; see the notes after them.", "substrate": {"formula": "BN", "space_group": "P6_3/mmc", "lattice_lengths_A": [2.502, 2.502, 6.471], "face": "(0001)", "cells_in_the_ending": 1, "outer_planes_before_relaxing": "BN, BN at 3.2 Å", "on_the_relaxed_bare_face": "each element's outermost atom lies at a depth of 0.0 Å for B and 0.0 Å for N", "hse06_gap_eV": 5.52, "r2scan_rvv10_gap_without_spin_orbit_coupling_eV": 4.72, "spin_orbit_coupling_included": false, "bare_ionisation_energy_eV": 6.58, "bare_electron_affinity_eV": 1.06}, "film": {"formula": "Cu2CdSnTe4", "space_group": "I-42m", "lattice_lengths_A": [6.214, 6.214, 12.35], "face": "(001)", "cells_in_the_ending": 1, "outer_planes_before_relaxing": "Cu, Te₂ at 1.3 Å (the cut goes through a plane of Cu₂, and leaves it partly filled, with Cu)", "on_the_relaxed_bare_face": "each element's outermost atom lies at a depth of 0.0 Å for Te, 0.0 Å for Cu, 1.7 Å for Cd and 1.7 Å for Sn", "note": "The lattice lengths are the unstrained crystal's, and the bare levels the strained film's.", "hse06_gap_eV": 0.51, "r2scan_rvv10_gap_without_spin_orbit_coupling_eV": 0.17, "spin_orbit_coupling_included": true, "bare_ionisation_energy_eV": 4.92, "bare_electron_affinity_eV": 4.41}, "fit": "2 cells of Cu₂CdSnTe₄(001) on 15 of BN(0001), with [110] along [7-5-20], in 81.3 Å² and 244 atoms; the film is strained by +4.6% and +0.7% in the plane and −3.6% along its normal", "values": {"valence_offset_eV": 1.96, "conduction_offset_eV": -3.04, "work_of_separation_J_per_m2": 0.27, "shortest_distance_across_A": 3.53, "interface_dipole_eV": 0.3, "alignment": "straddling (type I), with the lower conduction edge in Cu₂CdSnTe₄ and the higher valence edge in Cu₂CdSnTe₄"}, "standard_errors": {}, "definitions": {"valence_offset_eV": "The film's valence edge less the substrate's.", "conduction_offset_eV": "The film's conduction edge less the substrate's.", "work_of_separation_J_per_m2": "The energy to part the interface into two relaxed slabs, with the film still strained.", "shortest_distance_across_A": "The shortest distance between an atom of the substrate and one of the film.", "interface_dipole_eV": "How far joining raises the film's levels against the substrate's, from where a common vacuum level puts them."}, "search": ["the learned potential PET-MAD, with D3's dispersion, relaxed 32 placings, and has a work of separation of 0.28 J/m² for this one", "BN ends, before relaxing and in one cell of its face, in BN, BN at 3.2 Å", "Cu₂CdSnTe₄ ends, before relaxing and in one cell of its face, in Cu, Te₂ at 1.3 Å (the cut goes through a plane of Cu₂, and leaves it partly filled, with Cu)"], "other_endings": [], "bonding": "shortest distance across 3.53 Å (Cu–B, the film's atom first); contacts within 1.17 times their covalent radii and 0.7 Å of both atoms' shortest: none", "structure": {"cell_A": [[-2.502, 8.668, 0.0], [-8.758, -2.167, 0.0], [0.0, 0.0, 56.0]], "symbols": "B N B N B N B N B N B N B N B N B N B N B N B N B N B N B N B N B N B N B N B N B N B N B N B N B N B N B N B N B N B N B N B N B N B N B N B N B N B N B N B N B N B N B N B N B N B N B N B N B N B N B N B N B N B N B N B N B N B N B N B N B N B N B N B N B N B N B N B N B N B N B N B N B N B N B N B N B N B N B N B N B N B N B N B N B N B N B N B N B N B N Cu Te Te Cd Sn Te Te Cu Cu Te Te Cd Sn Te Te Cu Cu Te Te Cd Sn Te Te Cu Cu Te Te Cd Sn Te Te Cu Cu Te Te Cd Sn Te Te Cu Cu Te Te Cd Sn Te Te Cu Cu Te Te Cd Sn Te Te Cu Cu Te Te Cd Sn Te Te Cu", "substrate_atoms": 180, "positions_from_the_learned_potential_A": [[-7.49, 1.44, 7.31], [-6.24, 0.72, 7.31], [-6.27, 0.71, 10.63], [-7.52, 1.44, 10.63], [-7.51, 1.44, 14.0], [-6.26, 0.72, 14.0], [-6.26, 0.72, 17.24], [-7.51, 1.44, 17.24], [-7.51, 1.45, 20.6], [-6.26, 0.73, 20.6], [-6.29, 0.73, 23.93], [-7.54, 1.46, 23.94], [-8.74, 3.61, 7.31], [-7.49, 2.89, 7.31], [-7.52, 2.88, 10.63], [-8.77, 3.6, 10.63], [-8.76, 3.61, 14.0], [-7.51, 2.89, 14.0], [-7.51, 2.89, 17.24], [-8.76, 3.61, 17.24], [-8.76, 3.62, 20.6], [-7.5, 2.9, 20.6], [-7.54, 2.9, 23.92], [-8.79, 3.62, 23.95], [-9.99, 5.78, 7.31], [-8.74, 5.06, 7.31], [-8.77, 5.05, 10.63], [-10.02, 5.77, 10.63], [-10.01, 5.78, 14.0], [-8.76, 5.06, 14.0], [-8.76, 5.06, 17.24], [-10.01, 5.78, 17.24], [-10.01, 5.78, 20.6], [-8.76, 5.06, 20.6], [-8.78, 5.07, 23.94], [-10.03, 5.79, 23.94], [-4.99, 1.44, 7.31], [-3.74, 0.72, 7.31], [-3.76, 0.71, 10.63], [-5.01, 1.44, 10.63], [-5.0, 1.44, 14.0], [-3.75, 0.72, 14.0], [-3.75, 0.72, 17.24], [-5.0, 1.44, 17.24], [-5.01, 1.45, 20.59], [-3.76, 0.73, 20.6], [-3.78, 0.73, 23.93], [-5.03, 1.45, 23.93], [-6.24, 3.61, 7.31], [-4.99, 2.89, 7.31], [-5.01, 2.88, 10.63], [-6.27, 3.6, 10.63], [-6.26, 3.61, 14.0], [-5.0, 2.89, 14.0], [-5.0, 2.89, 17.24], [-6.26, 3.61, 17.24], [-6.26, 3.62, 20.6], [-5.01, 2.9, 20.6], [-5.03, 2.9, 23.92], [-6.29, 3.62, 23.91], [-7.49, 5.78, 7.31], [-6.24, 5.06, 7.31], [-6.27, 5.05, 10.63], [-7.52, 5.77, 10.63], [-7.51, 5.78, 14.0], [-6.26, 5.06, 14.0], [-6.26, 5.06, 17.24], [-7.51, 5.78, 17.24], [-7.51, 5.79, 20.6], [-6.26, 5.06, 20.6], [-6.28, 5.06, 23.92], [-7.53, 5.79, 23.91], [-6.24, -0.72, 7.31], [-7.49, 7.22, 7.31], [-7.52, 7.21, 10.63], [-6.27, -0.73, 10.63], [-6.26, -0.72, 14.0], [-7.51, 7.22, 14.0], [-7.51, 7.22, 17.24], [-6.26, -0.72, 17.24], [-6.26, -0.72, 20.6], [-7.51, 7.23, 20.6], [-7.54, 7.23, 23.92], [-6.28, -0.71, 23.91], [-2.49, 1.44, 7.31], [-1.23, 0.72, 7.31], [-1.26, 0.71, 10.63], [-2.51, 1.44, 10.63], [-2.5, 1.44, 14.0], [-1.25, 0.72, 14.0], [-1.25, 0.72, 17.24], [-2.5, 1.44, 17.24], [-2.5, 1.45, 20.6], [-1.25, 0.73, 20.6], [-1.28, 0.73, 23.94], [-2.53, 1.45, 23.94], [-3.74, 3.61, 7.31], [-2.49, 2.89, 7.31], [-2.51, 2.88, 10.63], [-3.76, 3.6, 10.63], [-3.75, 3.61, 14.0], [-2.5, 2.89, 14.0], [-2.5, 2.89, 17.24], [-3.75, 3.61, 17.24], [-3.75, 3.62, 20.6], [-2.51, 2.89, 20.6], [-2.53, 2.9, 23.94], [-3.78, 3.62, 23.93], [-4.99, 5.78, 7.31], [-3.74, 5.06, 7.31], [-3.76, 5.05, 10.63], [-5.01, 5.77, 10.63], [-5.0, 5.78, 14.0], [-3.75, 5.06, 14.0], [-3.75, 5.06, 17.24], [-5.0, 5.78, 17.24], [-5.01, 5.79, 20.6], [-3.76, 5.06, 20.6], [-3.78, 5.07, 23.95], [-5.03, 5.79, 23.94], [-3.74, -0.72, 7.31], [-4.99, 7.22, 7.31], [-5.01, 7.21, 10.63], [-3.76, -0.73, 10.63], [-3.75, -0.72, 14.0], [-5.0, 7.22, 14.0], [-5.0, 7.22, 17.24], [-3.75, -0.72, 17.24], [-3.76, -0.71, 20.6], [-5.01, 7.23, 20.6], [-5.03, 7.23, 23.93], [-3.78, -0.71, 23.93], [-8.74, -0.72, 7.31], [-7.49, -1.44, 7.31], [-7.52, -1.45, 10.63], [-8.77, -0.73, 10.63], [-8.76, -0.72, 14.0], [-7.51, -1.44, 14.0], [-7.51, -1.44, 17.24], [-8.76, -0.72, 17.24], [-8.76, -0.71, 20.59], [-7.51, -1.44, 20.6], [-7.53, -1.44, 23.94], [-8.79, -0.71, 23.94], [-1.23, 3.61, 7.31], [-8.74, 0.72, 7.31], [-8.77, 0.71, 10.63], [-1.26, 3.6, 10.63], [-1.25, 3.61, 14.0], [-8.76, 0.72, 14.0], [-8.76, 0.72, 17.24], [-1.25, 3.61, 17.24], [-1.25, 3.62, 20.6], [-8.76, 0.73, 20.6], [-8.79, 0.73, 23.95], [-1.28, 3.62, 23.94], [-2.49, 5.78, 7.31], [-9.99, 2.89, 7.31], [-10.02, 2.88, 10.63], [-2.51, 5.77, 10.63], [-2.5, 5.78, 14.0], [-10.01, 2.89, 14.0], [-10.01, 2.89, 17.24], [-2.5, 5.78, 17.24], [-2.5, 5.78, 20.6], [-10.01, 2.89, 20.6], [-10.04, 2.9, 23.95], [-2.53, 5.79, 23.95], [-3.74, 7.95, 7.31], [-2.49, 7.22, 7.31], [-2.51, 7.21, 10.63], [-3.76, 7.94, 10.63], [-3.75, 7.95, 14.0], [-2.5, 7.22, 14.0], [-2.5, 7.22, 17.24], [-3.75, 7.95, 17.24], [-3.76, 7.95, 20.6], [-2.5, 7.23, 20.6], [-2.52, 7.23, 23.94], [-3.78, 7.96, 23.92], [-5.87, 0.5, 48.65], [-3.49, 1.02, 48.69], [-5.11, 5.39, 48.69], [-4.31, 3.2, 47.02], [-8.69, 2.12, 46.96], [-6.52, 2.67, 45.26], [-2.1, 3.76, 45.26], [-7.13, 4.84, 43.99], [-5.88, 0.51, 44.01], [-4.92, 5.35, 42.73], [-3.7, 1.07, 42.73], [-8.68, 2.13, 41.03], [-4.3, 3.21, 41.03], [-2.15, 3.76, 39.32], [-6.47, 2.67, 39.32], [-5.88, 0.51, 38.04], [-7.13, 4.84, 38.06], [-3.67, 1.02, 36.78], [-4.95, 5.4, 36.78], [-4.31, 3.21, 35.08], [-8.68, 2.13, 35.07], [-6.53, 2.68, 33.37], [-2.09, 3.76, 33.37], [-7.13, 4.84, 32.09], [-5.88, 0.51, 32.11], [-4.93, 5.37, 30.83], [-3.69, 1.06, 30.83], [-8.68, 2.14, 29.07], [-4.3, 3.21, 29.16], [-2.24, 3.92, 27.42], [-6.37, 2.52, 27.43], [-7.12, 4.83, 27.37], [-2.74, 5.92, 48.65], [-9.12, 4.27, 48.69], [-8.24, -0.03, 48.69], [-9.94, 6.45, 47.02], [-5.56, 7.54, 46.96], [-3.39, 8.09, 45.26], [-7.73, 7.01, 45.26], [-1.5, 1.59, 43.99], [-2.75, 5.92, 44.01], [-8.05, -0.07, 42.73], [-9.33, 4.32, 42.73], [-5.56, 7.55, 41.03], [-9.94, 6.46, 41.03], [-7.78, 7.01, 39.32], [-3.34, 8.09, 39.32], [-2.75, 5.92, 38.04], [-1.5, 1.59, 38.06], [-9.3, 4.27, 36.78], [-8.08, -0.01, 36.78], [-9.94, 6.46, 35.08], [-5.56, 7.55, 35.07], [-3.4, 8.09, 33.37], [-7.72, 7.01, 33.37], [-1.5, 1.59, 32.09], [-2.75, 5.92, 32.11], [-8.06, -0.05, 30.83], [-9.32, 4.32, 30.83], [-5.55, 7.55, 29.06], [-9.94, 6.47, 29.16], [-7.87, 7.13, 27.42], [-3.24, 7.97, 27.41], [-1.49, 1.61, 27.36]], "relaxed_positions_A": [[-7.49, 1.44, 7.31], [-6.24, 0.72, 7.31], [-6.27, 0.71, 10.63], [-7.52, 1.44, 10.63], [-7.51, 1.44, 14.0], [-6.26, 0.72, 14.0], [-6.26, 0.72, 17.24], [-7.51, 1.44, 17.24], [-7.51, 1.45, 20.58], [-6.26, 0.73, 20.58], [-6.28, 0.73, 23.9], [-7.53, 1.46, 23.91], [-8.74, 3.61, 7.31], [-7.49, 2.89, 7.31], [-7.52, 2.88, 10.63], [-8.77, 3.6, 10.63], [-8.76, 3.61, 14.0], [-7.51, 2.89, 14.0], [-7.51, 2.89, 17.24], [-8.76, 3.61, 17.24], [-8.76, 3.62, 20.58], [-7.51, 2.9, 20.58], [-7.53, 2.9, 23.9], [-8.78, 3.62, 23.92], [-9.99, 5.78, 7.31], [-8.74, 5.06, 7.31], [-8.77, 5.05, 10.63], [-10.02, 5.77, 10.63], [-10.01, 5.78, 14.0], [-8.76, 5.06, 14.0], [-8.76, 5.06, 17.24], [-10.01, 5.78, 17.24], [-10.01, 5.78, 20.58], [-8.76, 5.06, 20.58], [-8.78, 5.07, 23.9], [-10.03, 5.79, 23.91], [-4.99, 1.44, 7.31], [-3.74, 0.72, 7.31], [-3.76, 0.71, 10.63], [-5.01, 1.44, 10.63], [-5.0, 1.44, 14.0], [-3.75, 0.72, 14.0], [-3.75, 0.72, 17.24], [-5.0, 1.44, 17.24], [-5.01, 1.45, 20.58], [-3.76, 0.73, 20.58], [-3.78, 0.73, 23.91], [-5.03, 1.45, 23.9], [-6.24, 3.61, 7.31], [-4.99, 2.89, 7.31], [-5.01, 2.88, 10.63], [-6.27, 3.6, 10.63], [-6.26, 3.61, 14.0], [-5.0, 2.89, 14.0], [-5.0, 2.89, 17.24], [-6.26, 3.61, 17.24], [-6.26, 3.62, 20.58], [-5.01, 2.9, 20.58], [-5.03, 2.9, 23.89], [-6.28, 3.62, 23.87], [-7.49, 5.78, 7.31], [-6.24, 5.06, 7.31], [-6.27, 5.05, 10.63], [-7.52, 5.77, 10.63], [-7.51, 5.78, 14.0], [-6.26, 5.06, 14.0], [-6.26, 5.06, 17.24], [-7.51, 5.78, 17.24], [-7.51, 5.79, 20.58], [-6.26, 5.06, 20.58], [-6.28, 5.07, 23.89], [-7.53, 5.79, 23.88], [-6.24, -0.72, 7.31], [-7.49, 7.22, 7.31], [-7.52, 7.21, 10.63], [-6.27, -0.73, 10.63], [-6.26, -0.72, 14.0], [-7.51, 7.22, 14.0], [-7.51, 7.22, 17.24], [-6.26, -0.72, 17.24], [-6.26, -0.72, 20.58], [-7.51, 7.23, 20.58], [-7.53, 7.23, 23.89], [-6.28, -0.71, 23.88], [-2.49, 1.44, 7.31], [-1.23, 0.72, 7.31], [-1.26, 0.71, 10.63], [-2.51, 1.44, 10.63], [-2.5, 1.44, 14.0], [-1.25, 0.72, 14.0], [-1.25, 0.72, 17.24], [-2.5, 1.44, 17.24], [-2.51, 1.45, 20.58], [-1.25, 0.73, 20.58], [-1.28, 0.73, 23.91], [-2.53, 1.46, 23.92], [-3.74, 3.61, 7.31], [-2.49, 2.89, 7.31], [-2.51, 2.88, 10.63], [-3.76, 3.6, 10.63], [-3.75, 3.61, 14.0], [-2.5, 2.89, 14.0], [-2.5, 2.89, 17.24], [-3.75, 3.61, 17.24], [-3.76, 3.62, 20.58], [-2.51, 2.9, 20.58], [-2.53, 2.9, 23.91], [-3.78, 3.62, 23.9], [-4.99, 5.78, 7.31], [-3.74, 5.06, 7.31], [-3.76, 5.05, 10.63], [-5.01, 5.77, 10.63], [-5.0, 5.78, 14.0], [-3.75, 5.06, 14.0], [-3.75, 5.06, 17.24], [-5.0, 5.78, 17.24], [-5.01, 5.79, 20.58], [-3.76, 5.06, 20.58], [-3.78, 5.07, 23.91], [-5.03, 5.79, 23.91], [-3.74, -0.72, 7.31], [-4.99, 7.22, 7.31], [-5.01, 7.21, 10.63], [-3.76, -0.73, 10.63], [-3.75, -0.72, 14.0], [-5.0, 7.22, 14.0], [-5.0, 7.22, 17.24], [-3.75, -0.72, 17.24], [-3.76, -0.72, 20.58], [-5.01, 7.23, 20.58], [-5.03, 7.23, 23.9], [-3.78, -0.71, 23.91], [-8.74, -0.72, 7.31], [-7.49, -1.44, 7.31], [-7.52, -1.45, 10.63], [-8.77, -0.73, 10.63], [-8.76, -0.72, 14.0], [-7.51, -1.44, 14.0], [-7.51, -1.44, 17.24], [-8.76, -0.72, 17.24], [-8.76, -0.72, 20.58], [-7.51, -1.44, 20.58], [-7.53, -1.43, 23.9], [-8.78, -0.71, 23.91], [-1.23, 3.61, 7.31], [-8.74, 0.72, 7.31], [-8.77, 0.71, 10.63], [-1.26, 3.6, 10.63], [-1.25, 3.61, 14.0], [-8.76, 0.72, 14.0], [-8.76, 0.72, 17.24], [-1.25, 3.61, 17.24], [-1.25, 3.62, 20.58], [-8.76, 0.73, 20.58], [-8.78, 0.73, 23.91], [-1.28, 3.62, 23.9], [-2.49, 5.78, 7.31], [-9.99, 2.89, 7.31], [-10.02, 2.88, 10.63], [-2.51, 5.77, 10.63], [-2.5, 5.78, 14.0], [-10.01, 2.89, 14.0], [-10.01, 2.89, 17.24], [-2.5, 5.78, 17.24], [-2.51, 5.79, 20.58], [-10.01, 2.9, 20.58], [-10.04, 2.9, 23.91], [-2.53, 5.79, 23.91], [-3.74, 7.95, 7.31], [-2.49, 7.22, 7.31], [-2.51, 7.21, 10.63], [-3.76, 7.94, 10.63], [-3.75, 7.95, 14.0], [-2.5, 7.22, 14.0], [-2.5, 7.22, 17.24], [-3.75, 7.95, 17.24], [-3.76, 7.95, 20.58], [-2.51, 7.23, 20.58], [-2.53, 7.23, 23.9], [-3.78, 7.96, 23.89], [-5.86, 0.51, 48.67], [-3.49, 1.03, 48.72], [-5.1, 5.39, 48.72], [-4.3, 3.21, 47.04], [-8.68, 2.13, 46.99], [-6.52, 2.67, 45.29], [-2.09, 3.76, 45.29], [-7.12, 4.84, 44.02], [-5.87, 0.51, 44.04], [-4.92, 5.35, 42.76], [-3.7, 1.07, 42.76], [-8.68, 2.13, 41.05], [-4.3, 3.22, 41.05], [-2.14, 3.76, 39.35], [-6.46, 2.67, 39.35], [-5.87, 0.51, 38.06], [-7.12, 4.84, 38.09], [-3.67, 1.02, 36.81], [-4.95, 5.41, 36.8], [-4.3, 3.21, 35.1], [-8.68, 2.13, 35.1], [-6.52, 2.68, 33.4], [-2.08, 3.76, 33.4], [-7.12, 4.84, 32.11], [-5.87, 0.51, 32.13], [-4.93, 5.37, 30.85], [-3.69, 1.06, 30.85], [-8.69, 2.13, 29.09], [-4.3, 3.22, 29.16], [-2.22, 3.9, 27.41], [-6.39, 2.52, 27.42], [-7.12, 4.84, 27.36], [-2.73, 5.92, 48.67], [-9.12, 4.28, 48.72], [-8.23, -0.02, 48.72], [-9.93, 6.46, 47.04], [-5.56, 7.54, 46.99], [-3.39, 8.09, 45.29], [-7.72, 7.01, 45.29], [-1.49, 1.59, 44.02], [-2.74, 5.93, 44.04], [-8.05, -0.06, 42.76], [-9.33, 4.32, 42.76], [-5.55, 7.55, 41.05], [-9.93, 6.47, 41.05], [-7.77, 7.01, 39.35], [-3.33, 8.09, 39.35], [-2.74, 5.93, 38.06], [-1.49, 1.59, 38.09], [-9.3, 4.27, 36.81], [-8.07, -0.01, 36.8], [-9.93, 6.47, 35.1], [-5.55, 7.55, 35.1], [-3.39, 8.1, 33.4], [-7.71, 7.01, 33.4], [-1.49, 1.59, 32.11], [-2.74, 5.93, 32.13], [-8.06, -0.04, 30.85], [-9.32, 4.31, 30.85], [-5.55, 7.55, 29.09], [-9.93, 6.47, 29.16], [-7.84, 7.16, 27.42], [-3.25, 7.95, 27.41], [-1.49, 1.59, 27.33]], "largest_force_eV_per_A": 0.025}, "notes_on_the_results": {"known_limit": "Our DFT code often warns that a k-mesh, which is shifted off Γ, lacks the crystal's symmetry. For 107 bulk crystals with that warning, the HSE06 gaps were within 0.1 eV of VASP's. Its effect on the slabs is untested. ", "warnings": ["Cu₂CdSnTe₄'s bare levels, and so the dipole, are those of its partly filled plane, and may be far from a real surface's. So may the line-up, where the crystals hardly bond.", "Alone, the slab of Cu₂CdSnTe₄ has rearranged, moving an atom of Cu by 1.3 Å, much as in the joined cell. Its bare levels are that slab's, and the work is measured against it."]}, "run_times": ["structure search with the learned potential PET-MAD and D3 (244 atoms): 869 s on 16 vCPUs (Intel Xeon).", "r²SCAN+rVV10 potentials and edges of a bulk crystal in our DFT code, 2 runs (4 to 8 atoms): 3 to 8 s each on 16 vCPUs (AMD EPYC).", "HSE06 band edges of a bulk crystal in our DFT code, 2 runs (4 to 8 atoms): 4 to 22 s each on 16 vCPUs (AMD EPYC, Intel Xeon).", "r²SCAN+rVV10 relaxation of a slab in our DFT code, 3 runs (64 to 244 atoms): 61 to 458 s each on 16 vCPUs (AMD EPYC, Intel Xeon).", "r²SCAN+rVV10 single point of a slab in our DFT code (244 atoms): 408 s on 60 vCPUs (Intel Xeon).", "r²SCAN+rVV10 single point of a slab in our DFT code, 2 runs (64 to 180 atoms): 82 to 99 s each on 16 vCPUs (AMD EPYC, Intel Xeon)."]}